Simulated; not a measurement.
{"material": "P4₂/m PdS(001) on P4₁2₁2 TeO₂(101)", "family": "junctions of semiconductors and insulators", "design": {"substrate": "TeO2", "film": "PdS", "fit": 1}, "method": "One abrupt interface between two stoichiometric slabs in vacuum, at 0 K, with the film strained to the substrate. Indices are on the axes of each space group's standard setting. Each crystal was relaxed beforehand in r²SCAN+rVV10 in VASP. The learned potential PET-MAD ranked its faces and endings, and with D3 chose the arrangement, and but for magnetic metals and some other magnets set the film's thinning and inner displacements and each slab's far face, which DFT holds as they are. r²SCAN+rVV10 in our DFT code (PAW, 480 eV, dipole correction) relaxed up to 6 Å on each side of the interface, and the same atoms of each slab alone, for up to three pairs of endings. The values are those of the pair with the highest work of separation less the cost of its two cuts, which is the potential's less what the bare slabs gain in DFT. Band edges are those of the unstrained bulk crystals in HSE06, plus any spin–orbit shift from r²SCAN in VASP, lined up by the atoms' potentials in each slab's middle, and followed to the interface along any field there.", "check_against_measurements": {"summary": "The valence offsets were compared with published measurements on 103 pairs, whatever face was measured, and the conduction offsets on 40, many of them derived from measured gaps. They were 0.91 and 0.93 eV off (root mean square). Half of the valence offsets were within 0.38 eV, but 19 missed by over 1 eV, and the worst by 3.9 eV. Sorted afterwards, those with a face that is said to be made neutral by a partly filled plane, or with a warning of a field, did no better than predicting no change, and those with a gap of over 6 eV were about 1.2 eV off. The work and the dipole are unchecked. About a fifth of the library was added after this comparison: most of its magnets, ordered alloys and semimetals, every crystal of over 24 atoms, and those with Pr, Nd or a noble gas.", "properties": {"valence offset": {"bar": "missed, with a mean error in a change of 0.92 eV, against a bar of 0.35 and 1.76 for predicting no change", "least_change_taken_as_resolved": "0.95 eV"}, "conduction offset": {"bar": "missed, with a mean error in a change of 0.70 eV, against a bar of 0.35 and 1.42 for predicting no change", "least_change_taken_as_resolved": "0.95 eV"}}}, "warnings": ["Nothing tests how far the two crystals would react in time, or whether this interface could be grown. Other faces, endings or oxygen contents can give very different values."], "caution": "Some of these results are doubtful; see the notes after them.", "substrate": {"formula": "TeO2", "space_group": "P4_12_12", "lattice_lengths_A": [4.776, 4.776, 7.6], "face": "(101)", "cells_in_the_ending": 1, "outer_planes_before_relaxing": "TeO₂, TeO at 0.9 Å, O at 1.2 Å, TeO at 1.7 Å", "on_the_relaxed_bare_face": "each element's outermost atom lies at a depth of 0.0 Å for O and 0.1 Å for Te", "hse06_gap_eV": 4.13, "r2scan_rvv10_gap_without_spin_orbit_coupling_eV": 3.46, "spin_orbit_coupling_included": true, "bare_ionisation_energy_eV": 7.07, "bare_electron_affinity_eV": 2.94}, "film": {"formula": "PdS", "space_group": "P4_2/m", "lattice_lengths_A": [6.448, 6.448, 6.615], "face": "(001)", "cells_in_the_ending": 2, "outer_planes_before_relaxing": "Pd₃, Pd₂S₈ at 1.7 Å", "on_the_relaxed_bare_face": "each element's outermost atom lies at a depth of 0.0 Å for Pd and 0.1 Å for S", "note": "The lattice lengths are the unstrained crystal's, and the bare levels the strained film's.", "hse06_gap_eV": 0.88, "r2scan_rvv10_gap_without_spin_orbit_coupling_eV": 0.17, "spin_orbit_coupling_included": true, "bare_ionisation_energy_eV": 6.12, "bare_electron_affinity_eV": 5.24}, "fit": "2 cells of PdS(001) on 2 of TeO₂(101), with [1-10] along [10-1], in 85.7 Å² and 232 atoms; the film is strained by +4.8% and −1.6% in the plane and −1.5% along its normal", "values": {"valence_offset_eV": 1.87, "conduction_offset_eV": -1.37, "work_of_separation_J_per_m2": 0.63, "shortest_distance_across_A": 2.16, "interface_dipole_eV": 0.92, "alignment": "straddling (type I), with the lower conduction edge in PdS and the higher valence edge in PdS"}, "standard_errors": {}, "definitions": {"valence_offset_eV": "The film's valence edge less the substrate's.", "conduction_offset_eV": "The film's conduction edge less the substrate's.", "work_of_separation_J_per_m2": "The energy to part the interface into two relaxed slabs, with the film still strained.", "shortest_distance_across_A": "The shortest distance between an atom of the substrate and one of the film.", "interface_dipole_eV": "How far joining raises the film's levels against the substrate's, from where a common vacuum level puts them."}, "search": ["the learned potential PET-MAD, with D3's dispersion, relaxed 32 placings, and has a work of separation of 0.61 J/m² for this one", "TeO₂ ends, before relaxing and in one cell of its face, in TeO₂, TeO at 0.9 Å, O at 1.2 Å, TeO at 1.7 Å", "PdS(001) is made neutral by a partly filled outer plane, and ends, before relaxing and in 2 cells of its face, in Pd₃, Pd₂S₈ at 1.7 Å"], "other_endings": [], "bonding": "shortest distance across 2.16 Å (Pd–O, the film's atom first); contacts within 1.17 times their covalent radii and 0.7 Å of both atoms' shortest: Pd–O 4.7 per nm² at 2.16–2.22 Å, S–Te 1.2 per nm² at 2.72 Å, Pd–Te 1.2 per nm² at 3.13 Å", "structure": {"cell_A": [[0.0, 8.976, 0.0], [-9.552, 0.0, 0.0], [0.0, 0.0, 56.0]], "symbols": "Te O O O Te O O Te O O O Te Te O O O Te O O Te O O O Te Te O O O Te O O Te O O O Te Te O O O Te O O Te O O O Te Te O O O Te O O Te O O O Te Te O O O Te O O Te O O O Te Te O O O Te O O Te O O O Te Te O O O Te O O Te O O O Te Te O O O Te O O Te O O O Te Te O O O Te O O Te O O O Te Pd Pd Pd S S S S Pd Pd S S S S Pd Pd Pd Pd Pd Pd S S S S Pd Pd S S S S Pd Pd Pd Pd Pd Pd S S S S Pd Pd S S S S Pd Pd Pd Pd Pd Pd S S S S Pd Pd S S S S Pd Pd Pd Pd Pd Pd S S S S Pd Pd S S S S Pd Pd Pd Pd Pd Pd S S S S Pd Pd S S S S Pd Pd Pd Pd Pd Pd S S S S Pd Pd S S S S Pd Pd Pd", "substrate_atoms": 120, "positions_from_the_learned_potential_A": [[-0.04, 7.47, 6.99], [-4.05, 5.41, 7.13], [-0.91, 0.23, 6.89], [-0.75, 2.97, 7.39], [-2.1, 1.7, 7.72], [-1.4, 6.71, 8.07], [-3.74, 8.15, 8.48], [-4.61, 4.39, 8.61], [-3.21, 3.12, 8.87], [-3.16, 5.57, 9.76], [-1.66, 1.05, 9.46], [-2.5, 7.32, 9.75], [-0.09, 1.4, 10.9], [-4.12, 7.74, 11.06], [-0.65, 3.18, 11.11], [-1.15, 5.8, 11.62], [-2.28, 4.29, 11.92], [-1.23, 0.51, 12.13], [-3.62, 1.86, 12.55], [-4.67, 7.05, 12.75], [-3.54, 5.57, 13.04], [-3.04, 8.14, 13.56], [-1.73, 3.69, 13.62], [-2.5, 0.96, 13.76], [-0.11, 3.95, 14.96], [-4.12, 1.22, 15.09], [-0.66, 5.74, 15.16], [-1.16, 8.32, 15.68], [-2.28, 6.83, 15.97], [-1.23, 3.05, 16.17], [-3.62, 4.4, 16.59], [-4.67, 0.62, 16.79], [-3.54, 8.11, 17.08], [-3.04, 1.71, 17.6], [-1.73, 6.23, 17.67], [-2.5, 3.5, 17.8], [-0.11, 6.49, 19.0], [-4.12, 3.76, 19.13], [-0.66, 8.29, 19.2], [-1.16, 1.88, 19.72], [-2.28, 0.4, 20.01], [-1.23, 5.59, 20.21], [-3.62, 6.94, 20.63], [-4.66, 3.17, 20.85], [-3.54, 1.65, 21.16], [-3.03, 4.24, 21.65], [-1.74, 8.73, 21.71], [-2.48, 6.04, 21.86], [-0.13, 0.02, 23.04], [-4.15, 6.32, 23.25], [-0.71, 1.82, 23.2], [-1.02, 4.43, 23.78], [-2.19, 2.96, 24.11], [-1.37, 8.08, 24.18], [-3.74, 0.6, 24.8], [-4.66, 5.71, 24.98], [-3.41, 4.34, 25.33], [-3.18, 6.95, 25.75], [-1.61, 2.45, 25.81], [-2.44, 8.67, 25.86], [-4.82, 7.47, 6.99], [-8.83, 5.41, 7.13], [-5.68, 0.23, 6.89], [-5.52, 2.97, 7.39], [-6.88, 1.7, 7.72], [-6.18, 6.71, 8.07], [-8.52, 8.15, 8.48], [-9.38, 4.39, 8.61], [-7.99, 3.12, 8.87], [-7.93, 5.57, 9.76], [-6.44, 1.05, 9.46], [-7.28, 7.32, 9.75], [-4.87, 1.4, 10.9], [-8.89, 7.74, 11.06], [-5.42, 3.18, 11.11], [-5.92, 5.8, 11.62], [-7.05, 4.29, 11.92], [-6.01, 0.51, 12.13], [-8.4, 1.86, 12.55], [-9.44, 7.05, 12.75], [-8.32, 5.57, 13.04], [-7.82, 8.14, 13.56], [-6.51, 3.69, 13.62], [-7.27, 0.96, 13.76], [-4.88, 3.95, 14.96], [-8.9, 1.22, 15.09], [-5.43, 5.74, 15.16], [-5.93, 8.32, 15.68], [-7.05, 6.83, 15.97], [-6.01, 3.05, 16.17], [-8.4, 4.4, 16.59], [-9.44, 0.62, 16.79], [-8.32, 8.11, 17.08], [-7.82, 1.71, 17.6], [-6.51, 6.23, 17.67], [-7.27, 3.5, 17.8], [-4.88, 6.49, 19.0], [-8.9, 3.76, 19.13], [-5.43, 8.29, 19.2], [-5.93, 1.88, 19.72], [-7.05, 0.4, 20.01], [-6.01, 5.59, 20.21], [-8.4, 6.94, 20.63], [-9.45, 3.16, 20.84], [-8.31, 1.67, 21.16], [-7.82, 4.27, 21.66], [-6.46, 8.74, 21.71], [-7.24, 6.05, 21.85], [-4.84, 0.08, 23.04], [-8.83, 6.36, 23.31], [-5.43, 1.86, 23.14], [-5.79, 4.34, 23.81], [-7.03, 2.91, 23.97], [-6.1, 8.2, 24.24], [-8.64, 0.49, 24.78], [-9.35, 5.7, 25.02], [-8.08, 4.29, 25.26], [-7.91, 6.94, 25.84], [-6.62, 2.06, 25.61], [-7.23, 8.72, 25.8], [-5.66, 0.62, 48.7], [-7.96, 6.34, 49.11], [-0.76, 4.92, 48.68], [-4.84, 2.75, 48.54], [-6.14, 7.31, 48.29], [-0.33, 7.29, 48.39], [-1.61, 2.81, 48.47], [-0.86, 0.63, 48.29], [-5.62, 4.92, 48.35], [-8.04, 1.04, 48.19], [-3.22, 0.08, 48.21], [-3.27, 5.53, 48.21], [-7.96, 4.11, 48.68], [-3.27, 7.3, 46.68], [-4.14, 1.62, 46.62], [-7.12, 8.55, 46.55], [-8.05, 2.84, 46.72], [-9.04, 6.17, 46.54], [-2.38, 4.01, 46.61], [-3.22, 0.04, 45.11], [-8.12, 1.16, 45.11], [-8.02, 4.56, 45.15], [-3.34, 5.59, 45.11], [-0.89, 0.59, 44.94], [-5.68, 5.07, 44.95], [-6.22, 7.34, 44.8], [-5.1, 2.8, 44.83], [-1.46, 2.85, 44.81], [-0.33, 7.29, 44.77], [-3.28, 2.83, 43.35], [-6.68, 1.8, 43.35], [-4.65, 8.35, 43.35], [-8.05, 7.32, 43.35], [-1.91, 6.28, 43.35], [-9.43, 3.86, 43.35], [-5.11, 2.79, 41.88], [-6.22, 7.36, 41.88], [-0.33, 7.28, 41.88], [-1.44, 2.87, 41.88], [-0.89, 0.58, 41.74], [-5.67, 5.07, 41.74], [-8.1, 1.09, 41.62], [-3.23, 0.08, 41.62], [-3.33, 5.58, 41.62], [-8.01, 4.57, 41.62], [-3.28, 7.32, 40.1], [-4.31, 1.52, 40.1], [-7.02, 8.62, 40.1], [-8.05, 2.83, 40.1], [-9.09, 6.01, 40.1], [-2.25, 4.13, 40.1], [-3.23, 0.08, 38.58], [-8.1, 1.09, 38.58], [-8.01, 4.57, 38.58], [-3.33, 5.58, 38.58], [-0.89, 0.59, 38.45], [-5.67, 5.07, 38.45], [-6.22, 7.36, 38.31], [-5.11, 2.79, 38.31], [-1.44, 2.87, 38.31], [-0.34, 7.28, 38.31], [-3.28, 2.83, 36.84], [-6.68, 1.8, 36.84], [-4.65, 8.35, 36.84], [-8.05, 7.32, 36.84], [-1.91, 6.28, 36.84], [-9.43, 3.86, 36.84], [-5.11, 2.79, 35.37], [-6.22, 7.36, 35.36], [-0.33, 7.28, 35.37], [-1.44, 2.87, 35.36], [-0.89, 0.58, 35.23], [-5.67, 5.07, 35.23], [-8.1, 1.09, 35.1], [-3.23, 0.08, 35.1], [-3.33, 5.58, 35.1], [-8.01, 4.57, 35.1], [-3.28, 7.32, 33.58], [-4.31, 1.52, 33.58], [-7.02, 8.62, 33.58], [-8.05, 2.83, 33.58], [-9.09, 6.01, 33.58], [-2.25, 4.13, 33.58], [-3.22, 0.06, 32.06], [-8.12, 1.09, 32.07], [-7.99, 4.58, 32.08], [-3.32, 5.58, 32.04], [-0.88, 0.57, 31.93], [-5.67, 5.08, 31.96], [-6.28, 7.34, 31.78], [-5.1, 2.81, 31.85], [-1.42, 2.86, 31.84], [-0.33, 7.27, 31.73], [-3.26, 2.83, 30.39], [-6.71, 1.95, 30.39], [-4.59, 8.15, 30.36], [-8.09, 7.37, 30.22], [-1.92, 6.31, 30.24], [-9.41, 3.9, 30.36], [-5.07, 2.81, 28.89], [-6.19, 7.36, 28.8], [-0.38, 7.37, 28.73], [-1.47, 2.93, 28.94], [-0.9, 0.67, 28.77], [-5.67, 5.06, 28.73], [-8.03, 1.34, 28.51], [-3.24, 8.9, 28.51], [-3.32, 5.54, 28.47], [-8.07, 4.7, 28.63], [-5.54, 0.63, 28.23], [-7.86, 3.1, 27.11], [-2.41, 3.89, 27.18]], "relaxed_positions_A": [[-0.04, 7.47, 6.99], [-4.05, 5.41, 7.13], [-0.91, 0.23, 6.89], [-0.75, 2.97, 7.39], [-2.1, 1.7, 7.72], [-1.4, 6.71, 8.07], [-3.74, 8.15, 8.48], [-4.61, 4.39, 8.61], [-3.21, 3.12, 8.87], [-3.16, 5.57, 9.76], [-1.66, 1.05, 9.46], [-2.5, 7.32, 9.75], [-0.09, 1.4, 10.9], [-4.12, 7.74, 11.06], [-0.65, 3.18, 11.11], [-1.15, 5.8, 11.62], [-2.28, 4.29, 11.92], [-1.23, 0.51, 12.13], [-3.62, 1.86, 12.55], [-4.67, 7.05, 12.75], [-3.54, 5.57, 13.04], [-3.04, 8.14, 13.56], [-1.73, 3.69, 13.62], [-2.5, 0.96, 13.76], [-0.11, 3.95, 14.96], [-4.12, 1.22, 15.09], [-0.66, 5.74, 15.16], [-1.16, 8.32, 15.68], [-2.28, 6.83, 15.97], [-1.23, 3.05, 16.17], [-3.62, 4.4, 16.59], [-4.67, 0.62, 16.79], [-3.54, 8.11, 17.08], [-3.04, 1.71, 17.6], [-1.73, 6.23, 17.67], [-2.5, 3.5, 17.8], [-0.11, 6.49, 19.0], [-4.12, 3.76, 19.13], [-0.66, 8.29, 19.2], [-1.16, 1.88, 19.72], [-2.28, 0.4, 20.01], [-1.23, 5.59, 20.21], [-3.62, 6.94, 20.63], [-4.66, 3.16, 20.85], [-3.54, 1.65, 21.14], [-3.04, 4.24, 21.63], [-1.76, 8.72, 21.7], [-2.51, 6.03, 21.86], [-0.14, -0.01, 23.02], [-4.15, 6.29, 23.22], [-0.73, 1.79, 23.19], [-1.02, 4.39, 23.78], [-2.2, 2.93, 24.11], [-1.34, 8.05, 24.16], [-3.71, 0.57, 24.77], [-4.65, 5.7, 24.95], [-3.43, 4.31, 25.31], [-3.19, 6.93, 25.68], [-1.64, 2.4, 25.81], [-2.44, 8.64, 25.87], [-4.82, 7.47, 6.99], [-8.83, 5.41, 7.13], [-5.68, 0.23, 6.89], [-5.52, 2.97, 7.39], [-6.88, 1.7, 7.72], [-6.18, 6.71, 8.07], [-8.52, 8.15, 8.48], [-9.38, 4.39, 8.61], [-7.99, 3.12, 8.87], [-7.93, 5.57, 9.76], [-6.44, 1.05, 9.46], [-7.28, 7.32, 9.75], [-4.87, 1.4, 10.9], [-8.89, 7.74, 11.06], [-5.42, 3.18, 11.11], [-5.92, 5.8, 11.62], [-7.05, 4.29, 11.92], [-6.01, 0.51, 12.13], [-8.4, 1.86, 12.55], [-9.44, 7.05, 12.75], [-8.32, 5.57, 13.04], [-7.82, 8.14, 13.56], [-6.51, 3.69, 13.62], [-7.27, 0.96, 13.76], [-4.88, 3.95, 14.96], [-8.9, 1.22, 15.09], [-5.43, 5.74, 15.16], [-5.93, 8.32, 15.68], [-7.05, 6.83, 15.97], [-6.01, 3.05, 16.17], [-8.4, 4.4, 16.59], [-9.44, 0.62, 16.79], [-8.32, 8.11, 17.08], [-7.82, 1.71, 17.6], [-6.51, 6.23, 17.67], [-7.27, 3.5, 17.8], [-4.88, 6.49, 19.0], [-8.9, 3.76, 19.13], [-5.43, 8.29, 19.2], [-5.93, 1.88, 19.72], [-7.05, 0.4, 20.01], [-6.01, 5.59, 20.21], [-8.4, 6.94, 20.63], [-9.44, 3.16, 20.84], [-8.31, 1.67, 21.13], [-7.82, 4.26, 21.64], [-6.46, 8.75, 21.7], [-7.26, 6.05, 21.84], [-4.82, 0.08, 23.05], [-8.84, 6.32, 23.28], [-5.42, 1.85, 23.14], [-5.8, 4.33, 23.79], [-7.02, 2.9, 23.97], [-6.07, 8.19, 24.25], [-8.61, 0.46, 24.72], [-9.35, 5.67, 24.99], [-8.09, 4.27, 25.24], [-7.91, 6.92, 25.8], [-6.6, 2.07, 25.6], [-7.24, 8.69, 25.76], [-5.67, 0.62, 48.72], [-7.97, 6.34, 49.13], [-0.77, 4.93, 48.69], [-4.85, 2.76, 48.56], [-6.14, 7.32, 48.31], [-0.34, 7.3, 48.41], [-1.62, 2.81, 48.49], [-0.87, 0.63, 48.3], [-5.62, 4.93, 48.37], [-8.04, 1.05, 48.2], [-3.23, 0.09, 48.22], [-3.28, 5.53, 48.22], [-7.97, 4.12, 48.69], [-3.28, 7.3, 46.7], [-4.15, 1.63, 46.64], [-7.13, 8.56, 46.57], [-8.06, 2.85, 46.73], [-9.04, 6.18, 46.56], [-2.39, 4.01, 46.63], [-3.22, 0.05, 45.13], [-8.13, 1.17, 45.12], [-8.02, 4.56, 45.16], [-3.35, 5.59, 45.13], [-0.9, 0.59, 44.96], [-5.69, 5.07, 44.97], [-6.23, 7.35, 44.81], [-5.11, 2.81, 44.85], [-1.46, 2.86, 44.83], [-0.34, 7.3, 44.79], [-3.28, 2.84, 43.37], [-6.69, 1.8, 43.37], [-4.66, 8.36, 43.37], [-8.06, 7.33, 43.37], [-1.92, 6.29, 43.37], [-9.43, 3.87, 43.37], [-5.12, 2.8, 41.9], [-6.23, 7.36, 41.9], [-0.34, 7.28, 41.9], [-1.45, 2.87, 41.9], [-0.9, 0.59, 41.76], [-5.67, 5.08, 41.76], [-8.11, 1.09, 41.63], [-3.24, 0.09, 41.63], [-3.33, 5.58, 41.63], [-8.01, 4.58, 41.63], [-3.28, 7.32, 40.11], [-4.32, 1.53, 40.11], [-7.03, 8.63, 40.11], [-8.06, 2.83, 40.11], [-9.1, 6.02, 40.11], [-2.25, 4.14, 40.11], [-3.24, 0.09, 38.59], [-8.11, 1.09, 38.59], [-8.01, 4.58, 38.59], [-3.33, 5.58, 38.59], [-0.9, 0.59, 38.47], [-5.68, 5.08, 38.47], [-6.23, 7.36, 38.33], [-5.12, 2.8, 38.33], [-1.45, 2.88, 38.33], [-0.34, 7.28, 38.33], [-3.28, 2.84, 36.86], [-6.69, 1.8, 36.86], [-4.66, 8.36, 36.85], [-8.06, 7.33, 36.86], [-1.92, 6.29, 36.86], [-9.43, 3.87, 36.85], [-5.12, 2.8, 35.38], [-6.23, 7.36, 35.38], [-0.34, 7.28, 35.38], [-1.45, 2.87, 35.38], [-0.9, 0.59, 35.24], [-5.67, 5.08, 35.24], [-8.11, 1.09, 35.12], [-3.24, 0.09, 35.12], [-3.33, 5.58, 35.12], [-8.01, 4.58, 35.12], [-3.28, 7.32, 33.6], [-4.32, 1.53, 33.6], [-7.03, 8.63, 33.6], [-8.06, 2.83, 33.6], [-9.1, 6.02, 33.6], [-2.25, 4.14, 33.6], [-3.23, 0.07, 32.06], [-8.14, 1.08, 32.1], [-7.99, 4.6, 32.1], [-3.32, 5.59, 32.05], [-0.9, 0.57, 31.93], [-5.67, 5.11, 31.99], [-6.27, 7.36, 31.77], [-5.11, 2.84, 31.9], [-1.41, 2.88, 31.86], [-0.35, 7.27, 31.73], [-3.26, 2.85, 30.43], [-6.76, 2.0, 30.46], [-4.58, 8.17, 30.33], [-8.1, 7.37, 30.22], [-1.95, 6.32, 30.24], [-9.4, 3.94, 30.36], [-5.13, 2.85, 29.0], [-6.18, 7.38, 28.81], [-0.43, 7.4, 28.73], [-1.48, 2.95, 28.97], [-0.93, 0.7, 28.8], [-5.68, 5.07, 28.66], [-8.02, 1.39, 28.56], [-3.32, 9.01, 28.42], [-3.32, 5.57, 28.42], [-8.11, 4.73, 28.59], [-5.6, 0.71, 28.23], [-7.84, 3.11, 27.11], [-2.42, 3.86, 27.19]], "largest_force_eV_per_A": 0.037}, "notes_on_the_results": {"warnings": ["Alone, the slab of PdS has states deep in its gap, as a face that isn't fully reconstructed does. Its bare levels, the dipole and the work may therefore be far from a real surface's, and so may the line-up where the crystals hardly bond.", "The joined cell has next to no gap in r²SCAN, so the offsets depend on how the states there are filled.", "The joined cell has rearranged, moving an atom of Pd in PdS by 2.1 Å, and another search could end elsewhere.", "Alone, the slab of PdS has rearranged, moving an atom of Pd by 2.0 Å. Its bare levels are that slab's, and the work is measured against it."]}, "run_times": ["structure search with the learned potential PET-MAD and D3 (232 atoms): 913 s on 16 vCPUs (AMD EPYC).", "r²SCAN+rVV10 potentials and edges of a bulk crystal in our DFT code, 2 runs (12 to 16 atoms): 5 to 8 s each on 16 vCPUs (AMD EPYC, Intel Xeon).", "HSE06 band edges of a bulk crystal in our DFT code, 2 runs (12 to 16 atoms): 10 s each on 16 vCPUs (AMD EPYC).", "r²SCAN+rVV10 relaxation of a slab in our DFT code, 3 runs (112 to 232 atoms): 195 to 1,378 s each on 16 vCPUs (Intel Xeon).", "r²SCAN+rVV10 single point of a slab in our DFT code, 3 runs (112 to 232 atoms): 67 to 574 s each on 16 vCPUs (Intel Xeon)."]}